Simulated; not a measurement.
{"material": "amorphous La₆₂Al₂₂Si₁₆ oxide", "family": "silicate, aluminate and oxynitride glasses", "design": {"Al": 22, "Mg": 0, "Sr": 0, "La": 62, "Y": 0, "Sc": 0, "Ta": 0, "Ti": 0, "nitrogen": 0}, "nominal_atomic_percent": {"La": 24.03, "Al": 8.53, "Si": 6.2, "O": 61.24}, "method": "One small cell of this glass, which a learned potential quenched from the melt. r²SCAN in the DFT code relaxed the atoms without spin, in a cell whose volume the potential had set, and HSE06 was run on the result. A gap lies between a cell's highest filled and lowest empty levels at Γ, so tail and defect states count. The formation energy is from the elements' crystals and O₂ and N₂ molecules, with no correction. The quench is many orders of magnitude faster than any real melt's, and the glass has no hydrogen or pores, so a deposited film may be denser or lighter. This composition may crystallise or unmix when it is really melted.", "check_against_measurements": "None of these values has been checked against measurements.", "atoms_in_the_cell": {"Al": 7, "La": 19, "O": 49, "Si": 5}, "shows_crystalline_order": false, "formation_energy_ev_per_atom": -3.453, "r2scan_gap_ev": 4.315, "hse06_gap_ev": 5.337, "relaxation": {"converged": true, "steps": 7, "energy_change_ev": -0.153, "largest_force_left_ev_per_angstrom": 0.037}, "structure_from_the_learned_potential": {"cubic_cell_side_angstrom": 10.692, "positions_angstrom": {"Al": [[9.392, 0.924, 4.109], [6.496, 8.601, 0.253], [2.772, 4.521, 1.843], [5.082, 1.843, 5.378], [10.049, 8.747, 10.504], [6.9, 2.343, 2.985], [4.061, 6.865, 10.636]], "La": [[0.795, 0.578, 1.729], [10.046, 4.183, 2.668], [6.502, 9.596, 5.143], [1.889, 7.623, 2.565], [6.777, 6.822, 7.917], [2.025, 8.844, 9.037], [4.795, 0.3, 8.374], [9.686, 6.801, 5.595], [5.283, 5.542, 4.153], [6.023, 4.096, 0.394], [0.529, 1.514, 8.457], [8.718, 8.254, 2.605], [2.306, 2.94, 4.498], [3.891, 4.359, 7.84], [0.812, 5.454, 9.692], [8.076, 0.564, 0.047], [7.707, 3.148, 7.383], [4.569, 10.587, 1.824], [1.765, 10.018, 5.316]], "O": [[0.077, 7.658, 9.365], [0.235, 5.475, 7.275], [1.774, 3.349, 6.859], [0.107, 8.507, 1.38], [8.524, 2.404, 3.691], [7.711, 2.757, 9.788], [5.901, 1.202, 3.936], [5.788, 7.183, 10.22], [6.035, 4.714, 8.64], [7.932, 5.412, 6.597], [0.565, 8.236, 4.402], [5.917, 10.115, 10.232], [8.29, 8.805, 7.081], [4.289, 8.162, 4.692], [7.467, 7.744, 4.561], [3.805, 3.204, 1.092], [6.409, 4.04, 2.858], [8.647, 4.716, 0.617], [8.285, 8.633, 0.042], [10.052, 3.675, 9.24], [2.652, 8.196, 6.843], [0.329, 4.411, 4.902], [4.561, 2.435, 9.452], [4.754, 3.566, 5.553], [9.725, 2.275, 0.743], [9.195, 10.605, 2.652], [2.906, 0.87, 0.247], [3.137, 4.987, 3.546], [1.529, 3.077, 2.336], [10.62, 10.406, 10.19], [0.456, 1.11, 4.209], [5.242, 8.789, 7.086], [3.104, 6.248, 9.257], [2.501, 10.03, 2.802], [4.677, 6.315, 6.546], [0.02, 10.136, 7.066], [8.659, 0.133, 5.52], [2.52, 0.186, 8.101], [3.29, 8.387, 0.404], [4.165, 5.701, 1.239], [9.943, 2.866, 6.771], [6.053, 1.348, 6.75], [6.533, 1.717, 1.378], [1.378, 5.545, 1.318], [2.097, 3.184, 9.67], [8.648, 0.63, 8.198], [6.309, 8.959, 1.968], [9.539, 6.246, 3.324], [3.548, 1.006, 5.283]], "Si": [[9.079, 10.241, 7.043], [9.057, 3.412, 10.46], [4.121, 7.841, 6.287], [0.322, 4.057, 6.494], [3.263, 2.393, 10.475]]}}, "structure_relaxed_by_dft": {"cubic_cell_side_angstrom": 10.692, "positions_angstrom": {"Al": [[9.376, 0.937, 4.075], [6.54, 8.567, 0.262], [2.73, 4.537, 1.845], [5.073, 1.853, 5.419], [10.077, 8.745, 10.488], [6.86, 2.344, 3.013], [4.103, 6.87, 10.689]], "La": [[0.815, 0.58, 1.726], [10.041, 4.17, 2.692], [6.503, 9.589, 5.143], [1.899, 7.62, 2.565], [6.773, 6.842, 7.887], [2.063, 8.766, 9.01], [4.782, 0.321, 8.368], [9.768, 6.793, 5.611], [5.192, 5.562, 4.064], [5.998, 4.086, 0.4], [0.512, 1.473, 8.458], [8.79, 8.255, 2.638], [2.326, 2.897, 4.477], [3.903, 4.386, 7.795], [0.777, 5.412, 9.695], [8.076, 0.553, 0.141], [7.793, 3.183, 7.445], [4.568, 10.506, 1.763], [1.77, 10.024, 5.317]], "O": [[0.083, 7.635, 9.361], [0.326, 5.44, 7.275], [1.827, 3.308, 6.837], [0.146, 8.509, 1.365], [8.506, 2.419, 3.665], [7.655, 2.743, 9.865], [5.903, 1.21, 3.995], [5.83, 7.143, 10.24], [6.035, 4.716, 8.606], [8.042, 5.452, 6.7], [0.517, 8.302, 4.339], [5.942, 10.079, 10.233], [8.21, 8.889, 7.146], [4.256, 8.122, 4.648], [7.561, 7.796, 4.616], [3.777, 3.281, 1.047], [6.357, 4.03, 2.824], [8.667, 4.709, 0.633], [8.325, 8.651, 0.075], [9.916, 3.697, 9.157], [2.607, 8.106, 6.779], [0.365, 4.402, 4.897], [4.485, 2.485, 9.418], [4.699, 3.577, 5.481], [9.766, 2.278, 0.688], [9.163, 10.648, 2.584], [2.939, 0.891, 0.265], [3.064, 4.997, 3.554], [1.529, 3.077, 2.322], [10.628, 10.4, 10.176], [0.445, 1.095, 4.17], [5.158, 8.817, 7.056], [3.138, 6.215, 9.325], [2.518, 10.045, 2.816], [4.7, 6.322, 6.508], [10.689, 10.113, 7.031], [8.64, 0.136, 5.49], [2.503, 0.136, 8.119], [3.349, 8.414, 0.406], [4.182, 5.769, 1.355], [10.001, 2.843, 6.723], [6.041, 1.453, 6.821], [6.479, 1.683, 1.419], [1.37, 5.557, 1.28], [1.983, 3.139, 9.73], [8.708, 0.699, 8.175], [6.327, 8.902, 1.978], [9.556, 6.232, 3.367], [3.56, 0.98, 5.4]], "Si": [[9.063, 10.273, 7.026], [9.035, 3.406, 10.459], [4.094, 7.826, 6.241], [0.387, 4.032, 6.481], [3.223, 2.418, 10.474]]}}, "run_times": ["a learned potential's quench at 7 K/ps in LAMMPS, 4 melts to a run, 4 runs (400 atoms): 2,825 to 2,865 s each on 4 vCPUs (AMD EPYC).", "a learned potential's quench of 6 small cells in LAMMPS (80 atoms): 199 s on 4 vCPUs (AMD EPYC).", "r²SCAN relaxation, 6 runs (80 atoms): 41 to 93 s each on 16 vCPUs (Intel Xeon).", "r²SCAN single point, 6 runs (80 atoms): 11 to 22 s each on 16 vCPUs (AMD EPYC, Intel Xeon).", "HSE06 single point, 6 runs (80 atoms): 14 to 39 s each on 16 vCPUs (AMD EPYC, Intel Xeon)."]}